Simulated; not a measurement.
{"reaction": "TiBr4 + SiH2Cl2 → TiHBr3 + SiHBrCl2", "what": "Exchange of ligands in the gas: Br on Ti changes places with H on the Si of SiH2Cl2.", "about": "One reaction of two uncharged molecules in the gas. The first is a precursor for atomic layer or chemical vapour deposition, a fragment of one or the product of its earlier exchanges, and the other a co-reactant, etchant, by-product or radical that it may meet. Such reactions run where doses overlap, and are only analogues of those on a surface. The reaction was listed by rule, so the same pair may react faster in another way, and its molecules may never have been made. Each is taken as a monomer, though some, such as BH3 and many of Al's, dimerise. Formulas show which atoms are joined, and no multiple bonds.", "method": {"program": "PySCF 2.15.1, in Gaussian basis sets with density fitting. Elements beyond Kr have scalar-relativistic core potentials, and lighter ones no relativity.", "search": "The learned potential OrbMol-v2 searched each molecule's shapes, conformers and spins. It sought the path from random guesses with the bonds half made, and by drawing the free molecules together, and followed each saddle down on both sides. Isomers of one complex are taken to interconvert freely.", "structures": "The lowest few forms of each molecule and the lowest path's saddles were relaxed in ωB97X-D3(BJ), in def2-TZVP with def2-SVP on C and H. So were that path's intermediates, and the reactants' complex and the deepest one where the potential binds them by over 34 kJ/mol, in one whole spin. That functional also gave the harmonic vibrations (by finite differences), the dipoles, the Mayer bond orders and the Hirshfeld charges, whose free atoms are spherical, spin-restricted Hartree–Fock ones.", "energies": "Single points on those structures in def2-TZVPD, with no counterpoise correction. ωB97M-V is the main method, and each molecule has the spin that is lowest in it. Open shells are unrestricted, and so is a singlet saddle, pair's complex or molecule with a partly filled d shell, where ωB97X-D3(BJ) finds that lower. Those states were tested for stability only in that functional, from which the others start. The d⁰ molecules of Cr, Ru and Os were tested too, unless a doubt says otherwise, but are taken as open shells only where all four functionals prefer that by 8 kJ/mol or more, since exact exchange favours it. Other singlet molecules are restricted and untested. r²SCAN has no exact exchange, and usually puts barriers too low. Spin–orbit coupling is left out, but for the levels of free O, OH and halogen atoms, which are from separate first-order PBE0 runs in our DFT code.", "CCSD(T)": "On restricted Hartree–Fock orbitals with a frozen core, in def2-TZVPP, plus MP2's change on going to def2-QZVPP. It isn't extrapolated to a complete basis. Transition metals' outer s and p shells, and the d shells of Ga to Br and In to I, are correlated in these valence bases with no counterpoise correction, which overbinds their saddles and complexes (by up to 26 kJ/mol, or 39%, in a few tests in MP2).", "thermal_terms": "Ideal gases at 1 bar, of rigid rotors with unscaled harmonic vibrations, each in one conformer. The entropy of modes under about 100 cm⁻¹ is damped by Grimme's formula. All the methods share these terms.", "rates": "Transition-state theory from the free reactants over each saddle, with Eckart's tunnelling. That is in series with their meeting, as hard spheres 5 Å across, and with the products' parting, by detailed balance with such a meeting (or for a single product, with its falling apart at kT/h). They're forward rates, in the limit of high pressure, with any complex in a steady state. An error of 10 kJ/mol changes one eightfold at 300 °C. The shared entropies' error can be tenfold too, and isn't in the spread."}, "known_errors": ["Against measurements on small molecules, ωB97M-V missed three of our five marks. Its reaction enthalpies are off by 7 kJ/mol on average (8%) in 27 cases with no transition metal, which passed, and by 20 (24%) in 14 with one, which missed. Its 16 rates of abstraction are off threefold on average, which passed. Its 12 other rates are off twentyfold, and their changes between like cases by 106%, which missed. The worst are its only two of transition metals: Ti(NMe2)4 with NH3 is ten million times too slow, for no known reason, and Fe(CO)4 with H2, which changes spin, 20,000 times too fast. Its 20 activation energies are off by 7 kJ/mol (42%), which missed. In that order CCSD(T), which lacks that Ti case, is off by 6%, 16%, elevenfold, eightfold and 21%. Four more cases have no calculated rate. Nearly all the rates are of silanes and germanes, and none is of Mo, W, Ru, Rh or Ir, nor of an exchange between centres, a silylation, an addition to an oxo or a transfer of O.", "In 47 random cases with a rate, most of them small, a separate search from other random starts gave one over ten times higher in 1 (2%), by 300,000 times, and over ten times lower in 2.", "DFT refines only the potential's lowest saddle for a stage, unless that fails. "], "molecules": {"TiBr4": {"spin": "singlet", "reacting_bonds": ["Ti–Br 2.30 Å, order 1.24"], "dipole_D": 0.0, "symmetry_number": 12}, "SiH2Cl2": {"spin": "singlet", "reacting_bonds": ["Si–H 1.47 Å, order 0.94"], "charges_e": ["Si +0.35"], "dipole_D": 1.23, "symmetry_number": 2}, "TiHBr3": {"spin": "singlet", "reacting_bonds": ["Ti–H 1.65 Å, order 0.97"], "dipole_D": 0.13, "symmetry_number": 3}, "SiHBrCl2": {"spin": "singlet", "reacting_bonds": ["Si–Br 2.19 Å, order 1.21"], "charges_e": ["Si +0.33"], "dipole_D": 0.79, "symmetry_number": 1}}, "reaction_enthalpy_at_298_K_kJ_mol": {"ωB97M-V": 73.6, "PW6B95-D3(BJ)": 90.8, "PBE0-D3(BJ)": 89.4, "r²SCAN-D4": 99.4, "CCSD(T)": 93.4, "range": "25.8 kJ/mol, 29% of their mean size", "signs": "agree"}, "of_which_zero_point_kJ_mol": -4.1, "reaction_entropy_at_298_K_J_mol_K": 25.5, "ωB97M-V_reaction_free_energy_at_1_bar_kJ_mol": {"100 °C": 63.7, "200 °C": 60.5, "300 °C": 57.2, "400 °C": 53.7}, "paths": [{"whole_spin": "singlet", "tries": 192, "path": "The lowest found. A lower one may exist.", "stages": [{"saddle_between": "the reactants' complex and an intermediate with both the old and the new bonds, by descents in DFT", "imaginary_mode_cm-1": "42i", "enthalpy_over_the_free_reactants_at_298_K_kJ_mol": {"ωB97M-V": 112.3, "PW6B95-D3(BJ)": 100.0, "PBE0-D3(BJ)": 94.0, "r²SCAN-D4": 104.7, "CCSD(T)": 111.0, "range": "18.3 kJ/mol, 18% of their mean size", "signs": "agree"}, "of_which_zero_point_kJ_mol": 3.7, "entropy_at_298_K_J_mol_K": -161.3, "parting": ["Ti–Br 2.52 Å, order 0.70", "Si–H 1.60 Å, order 0.47"], "forming": ["Ti–H 1.76 Å, order 0.45", "Si–Br 2.44 Å, order 0.68"], "other_bonds_between_the_two": ["Ti–Si 3.07 Å, order 0.22"], "charge_on_the_first_reactants_atoms_e": 0.07, "structure_Å": "Ti 0.00 0.00 0.00; Br -1.89 -1.66 0.08; Br 2.19 0.26 -0.74; Br -0.11 0.95 2.08; Br -1.16 1.31 -1.53; Cl 1.13 -3.70 -1.08; Si 0.08 -3.02 0.54; H -0.83 -4.15 0.79; H 0.72 -1.60 0.22; Cl 1.04 -2.91 2.35"}]}], "rates": {"°C": [100, 200, 300, 400], "log10_rate_constant_cm3_per_molecule_and_s": {"ωB97M-V": [-30.7, -27.3, -25.1, -23.5], "PW6B95-D3(BJ)": [-29.0, -25.9, -24.0, -22.5], "PBE0-D3(BJ)": [-28.1, -25.3, -23.4, -22.1], "r²SCAN-D4": [-29.6, -26.5, -24.4, -22.9], "CCSD(T)": [-30.5, -27.2, -25.0, -23.4], "range": [2.6, 2.0, 1.7, 1.4]}, "ωB97M-V_log10_chance_per_collision": [-21.1, -17.7, -15.6, -14.0], "ωB97M-V_limited_at_300_°C_by": "a saddle", "ωB97M-V_tunnelling_factor_at_the_highest_saddle": [1.0, 1.0, 1.0, 1.0]}, "doubts": ["Some of these results are doubtful; see the notes after them."], "notes_on_the_results": {"doubts": ["In DFT the singlet path stops at an intermediate, and the rest of the way wasn't followed, so a higher saddle may have been missed."]}, "run_times": ["search over shapes, conformers and spins, with the learned potential OrbMol-v2, 4 runs (5 atoms): 13 to 21 s each on 4 vCPUs (AMD EPYC, Intel Xeon).", "ωB97X-D3(BJ) relaxations and vibrations, and single points in four functionals, in PySCF, 3 runs (5 atoms): 123 to 581 s each on 8 vCPUs (AMD EPYC).", "ωB97X-D3(BJ) relaxations and vibrations, and single points in four functionals, in PySCF (5 atoms): 66 s on 4 vCPUs (AMD EPYC).", "search for a reaction's path, with the learned potential OrbMol-v2, 2 runs (10 atoms): 175 to 380 s each on 16 vCPUs (AMD EPYC, Intel Xeon).", "ωB97X-D3(BJ) saddle search and vibrations, and single points in four functionals, in PySCF (10 atoms): 10,209 s on 16 vCPUs (Intel Xeon).", "CCSD(T) in a triple-zeta basis, and MP2 in that and a quadruple-zeta one, in PySCF (10 atoms): 5,717 s on 32 vCPUs (AMD EPYC).", "CCSD(T) in a triple-zeta basis, and MP2 in that and a quadruple-zeta one, in PySCF, 2 runs (5 atoms): 428 to 996 s each on 16 vCPUs (AMD EPYC).", "CCSD(T) in a triple-zeta basis, and MP2 in that and a quadruple-zeta one, in PySCF (5 atoms): 63 s on 4 vCPUs (AMD EPYC).", "CCSD(T) in a triple-zeta basis, and MP2 in that and a quadruple-zeta one, in PySCF (5 atoms): 159 s on 8 vCPUs (Intel Xeon)."]}